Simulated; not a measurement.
{"formula": "CaSbTe2F", "space_group": "P4/nmm", "property": "phonon spectrum", "method": {"name": "harmonic phonons by finite displacements in r²SCAN+rVV10", "program": "Our DFT code for the forces and phonopy 4.13 for the interpolation, with our own scripts for the force constants and sums", "known_error": "In our tests of r²SCAN, 11 of 136 crystals with a measured structure had an imaginary mode, and in 7 crystals whose lowest mode was at 20i to 73i cm⁻¹, VASP's lay within 9 cm⁻¹ of it."}, "notes": ["The force constants are from frozen waves at 6 distinct wavevectors, on a superlattice that is at least 8 Å across.", "The electrons are smeared by 0.15 eV, which weakens any anomaly that comes from the Fermi surface.", "The zone's boundary is listed only where a wave doubles the cell.", "In a metal an imaginary mode can depend on the functional: in our test on a compound without moments, one of about 70i cm⁻¹ in r²SCAN was a real 75 in PBEsol.", "The k-points can move a metal's low modes far: in our tests a denser mesh raised one by half in one metal, and made a large imaginary one real in another.", "The dispersion's lines are in the reciprocal axes of the conventional cell, and run from Γ up to the wave that doubles the primitive cell. A point with * is interpolated, which is least sure for the lowest branches, and can make a real mode imaginary. On a superlattice under 10 Å across, a low mode with * can be off by half or more, as one was in our test of HfVGe.", "A negative frequency is an imaginary one.", "The values leave out spin–orbit coupling."], "caution": "Some of these results are doubtful; see the notes after them.", "values": {"has_imaginary_modes": true, "most_imaginary_frequency_cm-1": -64, "most_imaginary_at": "Γ", "highest_frequency_cm-1": 308, "optical_frequencies_at_gamma_cm-1": [-64, -64, -49, -49, 30, 30, 36, 36, 55, 56, 56, 64, 83, 102, 102, 122, 165, 167, 167, 188, 203, 203, 210, 230, 254, 254, 293], "frequencies_at_zone_boundary_cm-1": {"Z": [-64, -64, -49, -49, 20, 20, 21, 21, 31, 38, 38, 38, 56, 56, 74, 84, 102, 102, 122, 167, 167, 176, 191, 203, 203, 210, 230, 254, 254, 308], "X": [53, 53, 62, 62, 63, 63, 88, 88, 98, 98, 120, 120, 122, 122, 131, 131, 142, 142, 147, 147, 169, 169, 195, 195, 223, 223, 243, 243, 268, 268], "R": [54, 54, 62, 62, 62, 62, 89, 89, 98, 98, 120, 120, 122, 122, 131, 131, 142, 142, 147, 147, 168, 168, 195, 195, 223, 223, 243, 243, 268, 268], "M": [56, 56, 56, 56, 61, 61, 68, 68, 79, 79, 85, 85, 101, 101, 105, 105, 132, 132, 157, 157, 162, 162, 170, 170, 232, 232, 233, 233, 285, 285], "A": [56, 56, 56, 56, 61, 61, 68, 68, 79, 79, 85, 85, 102, 102, 104, 104, 132, 132, 157, 157, 162, 162, 170, 170, 232, 232, 233, 233, 284, 284]}, "dispersion_cm-1": {"(ζ, 0, 0)": {"ζ = 0": [-64, -64, -49, -49, 0, 0, 0, 30, 30, 36, 36, 55, 56, 56, 64, 83, 102, 102, 122, 165, 167, 167, 188, 203, 203, 210, 230, 254, 254, 293], "ζ = 1/4*": [30, 43, 47, 50, 54, 60, 65, 68, 77, 80, 82, 84, 89, 92, 106, 106, 113, 114, 126, 161, 163, 181, 185, 196, 207, 229, 240, 245, 258, 275], "ζ = 1/2": [53, 53, 62, 62, 63, 63, 88, 88, 98, 98, 120, 120, 122, 122, 131, 131, 142, 142, 147, 147, 169, 169, 195, 195, 223, 223, 243, 243, 268, 268]}, "(ζ, ζ, 0)": {"ζ = 0": [-64, -64, -49, -49, 0, 0, 0, 30, 30, 36, 36, 55, 56, 56, 64, 83, 102, 102, 122, 165, 167, 167, 188, 203, 203, 210, 230, 254, 254, 293], "ζ = 1/4*": [40, 52, 58, 58, 64, 72, 76, 81, 85, 89, 90, 94, 97, 101, 102, 110, 112, 115, 146, 161, 177, 181, 192, 201, 203, 218, 231, 255, 261, 272], "ζ = 1/2": [56, 56, 56, 56, 61, 61, 68, 68, 79, 79, 85, 85, 101, 101, 105, 105, 132, 132, 157, 157, 162, 162, 170, 170, 232, 232, 233, 233, 285, 285]}, "(0, 0, ζ)": {"ζ = 0": [-64, -64, -49, -49, 0, 0, 0, 30, 30, 36, 36, 55, 56, 56, 64, 83, 102, 102, 122, 165, 167, 167, 188, 203, 203, 210, 230, 254, 254, 293], "ζ = 1/4*": [-64, -64, -49, -49, 11, 11, 18, 27, 27, 37, 37, 47, 56, 56, 70, 83, 102, 102, 122, 167, 167, 170, 190, 203, 203, 209, 230, 254, 254, 301], "ζ = 1/2": [-64, -64, -49, -49, 20, 20, 21, 21, 31, 38, 38, 38, 56, 56, 74, 84, 102, 102, 122, 167, 167, 176, 191, 203, 203, 210, 230, 254, 254, 308]}}, "density_of_states": {"bin_width_cm-1": 20, "percent_of_modes": [0, 2, 10, 14, 13, 13, 6, 4, 8, 6, 4, 7, 4, 5, 1, 0], "percent_imaginary": 1.0}, "mean_frequency_cm-1": null, "zero_point_energy_meV_per_atom": null, "vibrational_entropy_J_per_K_mol_atoms": null, "isochoric_heat_capacity_J_per_K_mol_atoms": null}, "structure": {"origin_choice": 2, "cell": {"a": 4.192, "c": 15.173}, "sites": [["Ca", "2c", 0.25, 0.25, 0.0797], ["Sb", "2c", 0.25, 0.25, 0.6404], ["Te", "2c", 0.25, 0.25, 0.3959], ["Te", "2c", 0.25, 0.25, 0.8222], ["F", "2a", 0.75, 0.25, 0]], "relaxed_in": "r²SCAN+rVV10", "starting_structure": "a guess, made by putting other elements into a structure that a learned potential had relaxed, and scaling its cell"}, "ground_state": {"method": "r²SCAN+rVV10", "program": "our DFT code", "energy_above_hull_meV_per_atom": 77, "magnetic_order": "none"}, "notes_on_the_results": {"notes": ["The imaginary modes weren't calculated again with more k-points, although too few can make one where the bands are steep.", "There are imaginary modes at 2 of the 6 wavevectors that were calculated. The lowest calculated mode is 64i cm⁻¹ at Γ. It has 58% of its kinetic energy on Te and 42% on Sb, and moves the atoms mostly perpendicular to c. Te moves furthest. So the crystal, as calculated, would distort at 0 K, unless zero-point motion prevents it. Heat can make such a structure stable, which harmonic phonons can't show.", "The sums over the modes don't count as values, since they need every mode to be real. With every imaginary mode, which is 1.0% of all, taken as a real one of the same size, the sums over the zone give a mean frequency of 132 cm⁻¹, a zero-point energy of 24.6 meV per atom, and at 298 K an entropy of 40.5 and a heat capacity of 23.9 J/(K·mol of atoms).", "It's calculated as a metal, without LO–TO splitting, so if the real crystal has a gap, the top of each band of modes may be too low.", "The remaining notes are on the crystal's structure and ground state.", "The ground state's bands, in r²SCAN+rVV10, touch or overlap only slightly, and that functional can close a real gap."]}, "run_times": {"this_property": ["Our DFT code, r²SCAN+rVV10 single point (10 atoms, 256 k-points): 20 s on 4 vCPUs (AMD EPYC).", "Our DFT code, r²SCAN+rVV10 single point, 31 runs: from 17 s (10 atoms, 256 k-points) to 56 s (20 atoms, 128 k-points) on 16 vCPUs (AMD EPYC), summing to 19 min.", "phonopy, phonon spectrum and thermal properties from given force constants (10 atoms): 2 s on 4 vCPUs (AMD EPYC).", "phonopy, phonon density of states from given force constants (10 atoms): 2 s on 4 vCPUs (AMD EPYC).", "phonopy, phonon dispersion from given force constants (10 atoms): 2 s on 4 vCPUs (AMD EPYC).", "Together these used 5.1 vCPU-hours."]}}